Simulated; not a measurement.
{"title": "Ordered monolayers of R–PO(OH)₂ (R = 11-aminoundecyl) on bare anatase TiO₂(101)", "method": "Plane-wave PAW DFT in VASP 6.6.1, at 0 K with no vibrations. rev-vdW-DF2 relaxed the structures, and r²SCAN+rVV10, optB88-vdW and BEEF-vdW are single points on those. The three vdW-DFs use VASP's recommended PAW datasets at 500 eV, and r²SCAN+rVV10 harder ones at 600 eV. The single points have real-space projectors, a dipole correction and on a metal a finer mesh of k-points than the relaxations. Smearing is Gaussian, of 0.15 eV on a metal and otherwise 0.03, and energies are extrapolated to none. At each density, rigid molecules with extended chains were packed from random starts, the learned potential PET-MAD-S with D3 relaxed and varied the best of those, and DFT relaxed the lowest few. The free molecule is the lowest of up to four conformers, with its chain extended. A second search on the potential began from the lowest arrangements of the heads and their protons that it had found with ethyl tails.", "known_errors": "This kind of calculation missed our marks against measured monolayers, each of which was compared at its measured density, or else at the one with the lowest energy per molecule. For 33 layers the change of work function was off by 0.5 to 0.6 eV (69 to 87%, by the functional), mostly too negative, which is about as poor as guessing one value. Only 8 of those were measured from a clean face, and there rev-vdW-DF2 was off by 0.4 eV (56%). The tilts of 22 were off by 23° (109%), mostly too large. The thicknesses of 13 were off by 18%, and the densities of 18 by 19%, both mostly too small. The energies are unchecked. A second, harder search of 55 random layers found a packing over 0.1 eV lower for 3 of them, by up to 0.3 eV (16%). It moved their changes of work function, which depend strongly on the packing, by about 0.14 eV (12%) on average, and by up to 1.6 eV. Finer k-points moved 16 layers' energies by at most 0.02 eV (0.3% on average). The layer is a perfect crystal with at most three molecules in its cell, on a flat face. So small a cell can space the heads unevenly, which overstates a layer's crowding. A real layer has disordered chains, domains and pinholes, and may rebuild the face, as thiolates do on Cu, Ag and Au by binding adatoms. The search started from the stated form of the head, with acidic protons free to move, so another form may be lower. No barrier to forming the layer, or to its falling apart, was calculated. The energies leave out the entropy that a gas loses on binding, and any solvent, so they don't by themselves say which density forms. ", "face": {"name": "bare anatase TiO₂(101)", "made": "The slab was cut from the bulk crystal, with 4 corrugated layers, of which the lowest is held. Its back is bare and relaxed. It keeps the lattice constants of r²SCAN+rVV10, and was relaxed again in each layer's own cell."}, "molecule": {"formula": "C₁₁H₂₆NO₃P", "smiles": "OP(=O)(O)CCCCCCCCCCCN", "R": "11-aminoundecyl"}, "equation": "R–PO(OH)₂ → RPO₃H* + H*", "notation": "* marks what is on the face, and a negative energy is downhill from the clean face and the gas. The H* is on one of the face's anions. A tilt is from the face's normal, and the thickness runs from the clean face's highest atom to each molecule's highest, both other than H, and is averaged over the cell's molecules. The change of work function is that of the vacuum level over the face, against that under the slab. It leaves out band bending.", "layers": [{"molecules_per_nm²": 5.17, "area_per_molecule_Å²": 19.3, "molecules_in_the_cell": 2, "k_points": "3×3", "energy_of_the_equation_per_molecule_eV": {"rev-vdW-DF2": -2.84, "r²SCAN+rVV10": -3.07, "optB88-vdW": -3.4, "BEEF-vdW": -1.99}, "energy_per_area_in_rev-vdW-DF2_eV_per_nm²": -14.7, "change_of_work_function_eV": {"rev-vdW-DF2": -1.82, "r²SCAN+rVV10": -1.82, "optB88-vdW": -1.82, "BEEF-vdW": -1.76}, "tilt_of_each_tail_degrees": [25, 26], "thickness_Å": 16.5, "gauche_bonds_within_the_cell's_tails": 0, "each_molecule's_bonds_to_the_face_Å": ["O–Ti 2.12", "O–Ti 2.00"], "packings_relaxed_with_the_potential": 479, "DFT's_other_packings_above_it_eV_per_molecule": [0.02, 0.05], "notes_on_the_results": {"doubts": ["Protons moved as it relaxed. In each cell the molecules have given 1 to the face, where by the equation they give 2. The values are of the relaxed structure."]}}, {"molecules_per_nm²": 3.45, "area_per_molecule_Å²": 29.0, "molecules_in_the_cell": 2, "k_points": "2×3", "energy_of_the_equation_per_molecule_eV": {"rev-vdW-DF2": -3.04, "r²SCAN+rVV10": -3.28, "optB88-vdW": -3.6, "BEEF-vdW": -2.4}, "energy_per_area_in_rev-vdW-DF2_eV_per_nm²": -10.5, "change_of_work_function_eV": {"rev-vdW-DF2": -1.26, "r²SCAN+rVV10": -1.23, "optB88-vdW": -1.25, "BEEF-vdW": -1.17}, "tilt_of_each_tail_degrees": [52, 53], "thickness_Å": 11.9, "gauche_bonds_within_the_cell's_tails": 0, "each_molecule's_bonds_to_the_face_Å": ["O–Ti 2.01, O–Ti 2.05", "O–Ti 1.95"], "packings_relaxed_with_the_potential": 480, "DFT's_other_packings_above_it_eV_per_molecule": [0.06, 0.07]}, {"molecules_per_nm²": 2.58, "area_per_molecule_Å²": 38.7, "molecules_in_the_cell": 1, "k_points": "3×3", "energy_of_the_equation_per_molecule_eV": {"rev-vdW-DF2": -3.13, "r²SCAN+rVV10": -3.44, "optB88-vdW": -3.69, "BEEF-vdW": -2.41}, "energy_per_area_in_rev-vdW-DF2_eV_per_nm²": -8.1, "change_of_work_function_eV": {"rev-vdW-DF2": -1.66, "r²SCAN+rVV10": -1.64, "optB88-vdW": -1.66, "BEEF-vdW": -1.59}, "tilt_of_each_tail_degrees": [64], "thickness_Å": 9.0, "gauche_bonds_within_the_cell's_tails": 0, "each_molecule's_bonds_to_the_face_Å": ["O–Ti 2.01, O–Ti 2.02"], "packings_relaxed_with_the_potential": 236, "DFT's_other_packings_above_it_eV_per_molecule": [0.01, 0.11]}], "between_the_densities": {"molecules_per_nm²_with_the_lowest_energy_per_molecule": {"rev-vdW-DF2": 2.58, "r²SCAN+rVV10": 2.58, "optB88-vdW": 2.58, "BEEF-vdW": 2.58}, "one_density_is_within_0.05_eV_of_the_lowest_in_every_method": true, "energy_of_each_added_molecule_eV": {"from 2.58 to 3.45 per nm²": {"rev-vdW-DF2": -2.8, "r²SCAN+rVV10": -2.8, "optB88-vdW": -3.3, "BEEF-vdW": -2.4}, "from 3.45 to 5.17 per nm²": {"rev-vdW-DF2": -2.4, "r²SCAN+rVV10": -2.6, "optB88-vdW": -3.0, "BEEF-vdW": -1.2}}, "note": "An added molecule's energy is a small difference between two layers, which magnifies their errors several times."}, "structure_of_one_layer": {"molecules_per_nm²": 5.17, "cell_Å": [[1.888, 5.124, 0.0], [-7.55, 0.0, 0.0], [0.0, 0.0, 48.0]], "atoms_Å": ["O -3.78 1.53 1.00 held", "Ti -3.78 3.12 1.88 held", "O -5.66 3.63 1.66 held", "O -3.78 5.08 2.40 held", "Ti -3.78 0.34 2.41 held", "O -3.78 2.17 3.38 held", "O -5.66 5.03 4.48", "Ti -0.00 1.66 5.32", "O -5.66 2.07 5.39", "O -0.00 3.57 5.98", "Ti -5.66 3.93 6.07", "O -0.00 0.63 6.89", "O -5.68 3.55 8.04", "Ti -0.00 0.24 8.81", "O -5.66 0.63 8.92", "O 0.00 2.10 9.56", "Ti -5.66 2.48 9.64", "O -5.62 4.31 10.41", "O -5.63 2.13 11.62", "Ti -5.66 4.04 12.32", "O 0.00 4.37 12.41", "O 0.01 0.74 13.03", "Ti -5.65 1.12 13.21", "O -5.66 2.93 13.95", "O -0.00 1.53 1.00 held", "Ti -0.00 3.12 1.88 held", "O -1.89 3.63 1.66 held", "O -0.00 5.08 2.40 held", "Ti -0.00 0.34 2.41 held", "O -0.00 2.17 3.38 held", "O -1.89 5.03 4.48", "Ti -3.77 1.65 5.33", "O -1.89 2.07 5.39", "O -3.78 3.57 5.99", "Ti -1.89 3.93 6.08", "O -3.77 0.63 6.89", "O -1.88 3.55 8.04", "Ti -3.77 0.22 8.83", "O -1.88 0.62 8.94", "O -3.78 2.11 9.52", "Ti -1.89 2.49 9.67", "O -1.91 4.31 10.42", "O -1.93 2.12 11.59", "Ti -1.86 3.95 12.39", "O -3.76 4.38 12.51", "O -3.77 0.69 13.24", "Ti -1.89 1.15 13.26", "O -1.84 2.88 13.95", "O -6.25 -1.73 16.12", "P -5.42 -0.44 16.24", "O -5.88 0.66 15.26", "O -3.91 -0.81 16.03", "C -5.46 0.16 17.95", "C -5.22 -0.99 18.93", "C -5.29 -0.61 20.41", "C -5.17 -1.86 21.28", "C -5.26 -1.63 22.79", "C -5.18 -2.94 23.57", "C -5.29 -2.78 25.09", "C -5.20 -4.12 25.82", "C -5.32 -4.00 27.34", "C -5.23 -5.35 28.05", "C -5.37 -5.27 29.56", "N -5.30 -6.61 30.16", "H -3.73 -1.39 15.20", "H -4.68 0.93 18.04", "H -6.43 0.65 18.13", "H -4.25 -1.46 18.72", "H -5.98 -1.78 18.75", "H -6.24 -0.09 20.63", "H -4.48 0.11 20.65", "H -5.96 -2.57 20.98", "H -4.21 -2.37 21.05", "H -6.21 -1.11 23.03", "H -4.45 -0.94 23.12", "H -4.23 -3.45 23.32", "H -5.98 -3.62 23.22", "H -4.49 -2.10 25.45", "H -6.24 -2.28 25.34", "H -4.24 -4.61 25.57", "H -5.99 -4.79 25.45", "H -4.54 -3.32 27.74", "H -6.29 -3.52 27.60", "H -4.26 -5.83 27.80", "H -6.01 -6.03 27.66", "H -6.36 -4.84 29.82", "H -4.61 -4.55 29.96", "H -5.49 -6.57 31.16", "H -4.36 -7.01 30.05", "O -0.33 1.83 16.65", "P -1.58 0.86 16.53", "O -1.69 0.37 15.10", "O -2.79 1.65 17.09", "C -1.39 -0.49 17.69", "C -1.46 -0.12 19.18", "C -1.38 -1.38 20.05", "C -1.48 -1.12 21.55", "C -1.40 -2.42 22.36", "C -1.51 -2.22 23.87", "C -1.42 -3.54 24.64", "C -1.54 -3.39 26.16", "C -1.44 -4.72 26.91", "C -1.54 -4.57 28.43", "C -1.42 -5.90 29.16", "N -1.47 -5.71 30.61", "H -3.41 2.30 16.56", "H -2.19 -1.20 17.44", "H -0.45 -1.01 17.45", "H -2.41 0.42 19.38", "H -0.65 0.58 19.45", "H -0.44 -1.91 19.83", "H -2.19 -2.07 19.74", "H -0.67 -0.44 21.87", "H -2.43 -0.60 21.78", "H -0.46 -2.94 22.12", "H -2.21 -3.10 22.03", "H -2.46 -1.71 24.12", "H -0.70 -1.55 24.22", "H -2.23 -4.22 24.29", "H -0.47 -4.05 24.40", "H -2.49 -2.89 26.41", "H -0.74 -2.71 26.52", "H -2.24 -5.39 26.55", "H -0.49 -5.21 26.65", "H -2.50 -4.09 28.69", "H -0.75 -3.89 28.79", "H -0.45 -6.38 28.92", "H -2.21 -6.60 28.77", "H -1.32 -6.59 31.10", "H -2.40 -5.36 30.90", "H -5.19 3.15 14.84", "H 0.43 1.55 16.04"]}, "run_times": ["rev-vdW-DF2 relaxation of a molecule in VASP, with the learned potential PET-MAD-S choosing the steps, 4 runs (42 atoms): 250 to 518 s each on 32 vCPUs (AMD EPYC, Intel Xeon).", "single points of a molecule in VASP, in rev-vdW-DF2, optB88-vdW, BEEF-vdW (42 atoms): 497 s on 32 vCPUs (AMD EPYC).", "single points of a molecule in VASP, in r²SCAN+rVV10 (42 atoms): 528 s on 32 vCPUs (Intel Xeon).", "search over packings with the learned potential PET-MAD-S and D3, 20 runs (74 to 156 atoms): 866 to 2,458 s each on 32 vCPUs (AMD EPYC, Intel Xeon).", "rev-vdW-DF2 relaxation in VASP, with the learned potential PET-MAD-S choosing the steps, 12 runs (72 to 156 atoms): 538 to 2,439 s each on 32 vCPUs (AMD EPYC, Intel Xeon).", "rev-vdW-DF2 relaxation in VASP, with the learned potential PET-MAD-S choosing the steps, 3 runs (48 atoms): 928 to 5,595 s each on 16 vCPUs (AMD EPYC, Intel Xeon).", "single points in VASP, in rev-vdW-DF2, optB88-vdW, BEEF-vdW, 4 runs (72 to 156 atoms): 579 to 1,282 s each on 32 vCPUs (AMD EPYC, Intel Xeon).", "single points in VASP, in r²SCAN+rVV10, 5 runs (48 to 156 atoms): 847 to 1,879 s each on 32 vCPUs (AMD EPYC, Intel Xeon).", "single points in VASP, in rev-vdW-DF2, with spin, 3 runs (90 to 156 atoms): 543 to 1,065 s each on 32 vCPUs (AMD EPYC, Intel Xeon).", "single points in VASP, in rev-vdW-DF2, optB88-vdW, BEEF-vdW (48 atoms): 981 s on 16 vCPUs (AMD EPYC).", "search over packings with the learned potential PET-MAD-S and D3, 10 runs (61 to 90 atoms): 234 to 614 s each on 16 vCPUs (AMD EPYC, Intel Xeon)."]}